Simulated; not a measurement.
{"material": "R-3m SrSn₂As₂(0001) on R3m ZrCl₂(0001)", "family": "metals on semiconductors and insulators", "design": {"substrate": "ZrCl2", "film": "SrSn2As2", "fit": 1}, "method": "One abrupt interface between two stoichiometric slabs in vacuum, at 0 K, with the film strained to the substrate. Indices are on the axes of each space group's standard setting. Each crystal was relaxed beforehand in r²SCAN+rVV10 in VASP. The learned potential PET-MAD ranked its faces and endings, and with D3 chose the arrangement, and but for magnetic metals and some other magnets set the film's thinning and inner displacements and each slab's far face, which DFT holds as they are. r²SCAN+rVV10 in our DFT code (PAW, 480 eV, dipole correction) relaxed up to 6 Å on each side of the interface, and the same atoms of each slab alone, for up to three pairs of endings. The values are those of the pair with the highest work of separation less the cost of its two cuts, which is the potential's less what the bare slabs gain in DFT. Band edges are those of the unstrained bulk crystals in HSE06, plus any spin–orbit shift from r²SCAN in VASP, lined up by the atoms' potentials in each slab's middle, and followed to the interface along any field there.", "check_against_measurements": {"summary": "The barriers were compared with published measurements on 249 pairs, whatever face was measured and with a pair's two barriers related by its measured gap, and were 0.45 eV off for electrons and 0.53 for holes (root mean square), with the largest misses on wide gaps. Their differences between two substrates under one metal beat predicting none, though for electrons only narrowly without the gaps of over 5 eV, but those between two metals on one substrate didn't: they were 0.44 eV off against 0.38, though 70% of those measured at 0.2 eV or more had the right sign. The works were compared with those of 62 pairs, mostly from liquid drops on ceramics or glass and then raised by 28% (the median by which the solid metals' calculated surface energies exceed their liquids' measured surface tensions), and were 0.76 J/m² too high on average, most of all on nitrides, SiC and diamond, and their differences were worse than predicting none (1.04 against 0.54 J/m²). The dipole is unchecked. Where two metals' barriers were calculated to differ by 0.65 eV or more, the measured difference was typically a third of that, so a ranking of metals is the calculation's, and may not hold in real contacts. The 25 electron barriers that were calculated at 0.6 eV or less, with 1.5 eV or more for holes, were 0.5 eV too low on average. About a fifth of the library was added after this comparison: most of its magnets, ordered alloys and semimetals, every crystal of over 24 atoms, and those with Pr, Nd or a noble gas. Eleven electron barriers with those metals, seven of them Cr's, were then 0.77 eV off, or 0.43 without Cr on BN, which was 2.2 eV too low. Three more were stopped unfinished.", "properties": {"electron barrier": {"bar": "missed, with an error in a change of substrate of 0.63 eV, against a bar of 0.40 and 1.31 for predicting no change", "least_change_taken_as_resolved": "0.65 eV"}, "hole barrier": {"bar": "missed, with an error in a change of substrate of 0.80 eV, against a bar of 0.40 and 1.71 for predicting no change", "least_change_taken_as_resolved": "0.8 eV"}}, "failed": {"a barrier's change between two metals on one substrate": "an error of 0.44 eV, against a bar of 0.40 and 0.38 for predicting no change", "work of separation": "an error in a change of 1.04 J/m², against a bar of 0.45 and 0.54 for predicting no change"}}, "known_limit": "Against measurements of liquid metals on crystals with a gap, this method's works of separation did worse than predicting no change. They are those of ideal, clean faces, and can be many times the measured ones, above all on diamond, SiC and nitrides. Our DFT code often warns that a k-mesh, which is shifted off Γ, lacks the crystal's symmetry. For 107 bulk crystals with that warning, the HSE06 gaps were within 0.1 eV of VASP's. Its effect on the slabs is untested.", "warnings": ["Nothing tests how far the two crystals would react in time, or whether this interface could be grown. Other faces, endings or oxygen contents can give very different values."], "caution": "Some of these results are doubtful; see the notes after them.", "substrate": {"formula": "ZrCl2", "space_group": "R3m", "lattice_lengths_A": [3.389, 3.389, 19.423], "face": "(0001)", "cells_in_the_ending": 1, "outer_planes_before_relaxing": "Cl, Zr at 1.7 Å", "on_the_relaxed_bare_face": "each element's outermost atom lies at a depth of 0.0 Å for Cl and 1.7 Å for Zr", "hse06_gap_eV": 1.37, "r2scan_rvv10_gap_without_spin_orbit_coupling_eV": 1.02, "spin_orbit_coupling_included": true, "bare_ionisation_energy_eV": 4.35, "bare_electron_affinity_eV": 2.99}, "film": {"formula": "SrSn2As2", "space_group": "R-3m", "lattice_lengths_A": [4.23, 4.23, 26.685], "face": "(0001)", "cells_in_the_ending": 1, "outer_planes_before_relaxing": "Sn, As at 1.4 Å", "on_the_relaxed_bare_face": "each element's outermost atom lies at a depth of 0.0 Å for Sn, 1.4 Å for As and 3.3 Å for Sr", "note": "The lattice lengths are the unstrained crystal's, and the bare levels the strained film's.", "bare_work_function_eV": 3.95}, "fit": "7 cells of SrSn₂As₂(0001) on 12 of ZrCl₂(0001), with [5-4-10] along [10-10], in 119.4 Å² and 214 atoms; the film is strained by +4.9% and +4.9% in the plane and −4.9% along its normal", "values": {"electron_barrier_eV": 0.75, "hole_barrier_eV": 0.62, "work_of_separation_J_per_m2": 0.21, "shortest_distance_across_A": 3.57, "interface_dipole_eV": 0.22}, "standard_errors": {"electron_barrier_eV": 0.06, "hole_barrier_eV": 0.06, "interface_dipole_eV": 0.06}, "definitions": {"electron_barrier_eV": "The substrate's conduction edge less the Fermi level.", "hole_barrier_eV": "The Fermi level less the substrate's valence edge.", "work_of_separation_J_per_m2": "The energy to part the interface into two relaxed slabs, with the film still strained.", "shortest_distance_across_A": "The shortest distance between an atom of the substrate and one of the film.", "interface_dipole_eV": "How far joining raises the film's levels against the substrate's, from where a common vacuum level puts them.", "standard_errors": "Rough allowances for tied endings, a field in a slab, charge in r²SCAN's bands or a semimetal's gap on the k-mesh. They aren't statistical, and leave out the method's own error."}, "search": ["the learned potential PET-MAD, with D3's dispersion, relaxed 32 placings, and has a work of separation of 0.18 J/m² for this one", "ZrCl₂ ends, before relaxing and in one cell of its face, in Cl, Zr at 1.7 Å", "SrSn₂As₂ ends, before relaxing and in one cell of its face, in Sn, As at 1.4 Å"], "other_endings": [], "bonding": "shortest distance across 3.57 Å (Sn–Cl, the film's atom first); contacts within 1.17 times their covalent radii and 0.7 Å of both atoms' shortest: none", "structure": {"cell_A": [[0.0, 11.739, 0.0], [-10.167, -5.87, 0.0], [0.0, 0.0, 56.0]], "symbols": "Cl Zr Cl Cl Zr Cl Cl Zr Cl Cl Zr Cl Cl Zr Cl Cl Zr Cl Cl Zr Cl Cl Zr Cl Cl Zr Cl Cl Zr Cl Cl Zr Cl Cl Zr Cl Cl Zr Cl Cl Zr Cl Cl Zr Cl Cl Zr Cl Cl Zr Cl Cl Zr Cl Cl Zr Cl Cl Zr Cl Cl Zr Cl Cl Zr Cl Cl Zr Cl Cl Zr Cl Cl Zr Cl Cl Zr Cl Cl Zr Cl Cl Zr Cl Cl Zr Cl Cl Zr Cl Cl Zr Cl Cl Zr Cl Cl Zr Cl Cl Zr Cl Cl Zr Cl Cl Zr Cl Cl Zr Cl Cl Zr Cl Cl Zr Cl Cl Zr Cl Cl Zr Cl Cl Zr Cl Cl Zr Cl Cl Zr Cl Cl Zr Cl Cl Zr Cl Cl Zr Cl Cl Zr Cl Sn As Sr As Sn Sn As Sr As Sn Sn As Sr As Sn Sn As Sr As Sn Sn As Sr As Sn Sn As Sr As Sn Sn As Sr As Sn Sn As Sr As Sn Sn As Sr As Sn Sn As Sr As Sn Sn As Sr As Sn Sn As Sr As Sn Sn As Sr As Sn Sn As Sr As Sn", "substrate_atoms": 144, "positions_from_the_learned_potential_A": [[-6.78, -1.96, 7.42], [-6.78, 0.0, 9.14], [-6.78, -1.96, 10.85], [-6.78, -0.0, 13.87], [-8.47, -0.98, 15.59], [-8.47, -2.93, 17.3], [-8.47, -0.98, 20.35], [-6.78, -1.96, 22.06], [-8.47, -0.98, 23.77], [-6.77, -1.95, 26.79], [-6.78, 0.0, 28.52], [-6.79, -1.96, 30.23], [-3.39, 9.78, 7.42], [-3.39, 0.0, 9.14], [-3.39, 9.78, 10.85], [-3.39, -0.0, 13.87], [-5.08, -0.98, 15.59], [-5.08, 8.8, 17.3], [-5.08, -0.98, 20.35], [-3.39, -1.96, 22.06], [-5.08, -0.98, 23.77], [-3.38, 9.79, 26.8], [-3.39, 0.0, 28.53], [-3.39, 9.78, 30.26], [-5.08, 0.98, 7.42], [-5.08, 2.93, 9.14], [-5.08, 0.98, 10.85], [-5.08, 2.93, 13.87], [-6.78, 1.96, 15.59], [-6.78, 0.0, 17.3], [-6.78, 1.96, 20.35], [-5.08, 0.98, 22.06], [-6.78, 1.96, 23.77], [-5.08, 0.98, 26.81], [-5.08, 2.94, 28.53], [-5.09, 0.98, 30.26], [-6.78, 3.91, 7.42], [-6.78, 5.87, 9.14], [-6.78, 3.91, 10.85], [-6.78, 5.87, 13.87], [-8.47, 4.89, 15.59], [-8.47, 2.93, 17.3], [-8.47, 4.89, 20.35], [-6.78, 3.91, 22.06], [-8.47, 4.89, 23.77], [-6.77, 3.91, 26.8], [-6.77, 5.87, 28.51], [-6.78, 3.92, 30.25], [-1.69, 0.98, 7.42], [-1.7, 2.93, 9.14], [-1.69, 0.98, 10.85], [-1.69, 2.93, 13.87], [-3.39, 1.96, 15.59], [-3.39, 0.0, 17.3], [-3.39, 1.96, 20.35], [-1.69, 0.98, 22.06], [-3.39, 1.96, 23.77], [-1.7, 0.98, 26.8], [-1.7, 2.93, 28.52], [-1.69, 0.97, 30.24], [-3.39, 3.91, 7.42], [-3.39, 5.87, 9.14], [-3.39, 3.91, 10.85], [-3.39, 5.87, 13.87], [-5.08, 4.89, 15.59], [-5.08, 2.93, 17.3], [-5.08, 4.89, 20.35], [-3.39, 3.91, 22.06], [-5.08, 4.89, 23.77], [-3.38, 3.92, 26.81], [-3.39, 5.87, 28.53], [-3.38, 3.91, 30.26], [-5.08, 6.85, 7.42], [-5.08, -2.93, 9.14], [-5.08, 6.85, 10.85], [-5.08, 8.8, 13.87], [-6.78, 7.83, 15.59], [-6.78, 5.87, 17.3], [-6.78, 7.83, 20.35], [-5.08, 6.85, 22.06], [-6.78, 7.83, 23.77], [-5.07, 6.85, 26.8], [-5.08, -2.93, 28.52], [-5.09, 6.86, 30.24], [-8.47, 6.85, 7.42], [-8.47, -2.93, 9.14], [-8.47, 6.85, 10.85], [-8.47, -2.93, 13.87], [-0.0, 1.96, 15.59], [-10.17, 5.87, 17.3], [0.0, 1.96, 20.35], [-8.47, -4.89, 22.06], [-10.17, -3.91, 23.77], [-8.47, 6.84, 26.78], [-8.47, -2.93, 28.5], [-8.47, -4.89, 30.21], [-10.17, -1.96, 7.42], [-0.0, 5.87, 9.14], [-10.17, -1.96, 10.85], [0.0, 5.87, 13.87], [-1.69, 4.89, 15.59], [-1.69, 2.93, 17.3], [-1.69, 4.89, 20.35], [-0.0, 3.91, 22.06], [-1.69, 4.89, 23.77], [-0.0, 3.92, 26.79], [-0.0, 5.87, 28.53], [-10.16, -1.97, 30.23], [-1.69, 6.85, 7.42], [-1.7, 8.8, 9.14], [-1.69, 6.85, 10.85], [-1.69, 8.8, 13.87], [-3.39, 7.83, 15.59], [-3.39, 5.87, 17.3], [-3.39, 7.83, 20.35], [-1.69, 6.85, 22.06], [-3.39, 7.83, 23.77], [-1.69, 6.85, 26.81], [-1.69, 8.81, 28.53], [-1.69, 6.85, 30.26], [-8.47, 0.98, 7.42], [-8.47, 2.93, 9.14], [-8.47, 0.98, 10.85], [-8.47, 2.93, 13.87], [-0.0, 7.83, 15.59], [-10.17, 0.0, 17.3], [0.0, 7.83, 20.35], [-8.47, 0.98, 22.06], [-10.17, 1.96, 23.77], [-8.47, 0.98, 26.8], [-8.47, 2.93, 28.52], [-8.47, 0.97, 30.26], [-10.17, 3.91, 7.42], [-0.0, 0.0, 9.14], [-10.17, 3.91, 10.85], [0.0, 11.74, 13.87], [-1.69, 10.76, 15.59], [-1.69, 8.8, 17.3], [-1.69, 10.76, 20.35], [-0.0, 9.78, 22.06], [-1.69, 10.76, 23.77], [-10.17, 3.91, 26.8], [-10.17, 5.87, 28.51], [-10.16, 3.92, 30.25], [-0.1, 5.0, 48.58], [-2.04, 6.68, 47.27], [-2.52, 4.17, 45.39], [-0.1, 5.0, 43.5], [-0.58, 2.49, 42.23], [-2.52, 4.16, 40.1], [-0.1, 5.0, 38.83], [-2.03, 6.68, 36.94], [-2.52, 4.17, 35.06], [-0.1, 5.02, 33.74], [-3.0, 1.65, 48.58], [-4.94, 3.33, 47.27], [-5.42, 0.81, 45.39], [-3.0, 1.65, 43.5], [-3.49, -0.87, 42.23], [-5.42, 0.81, 40.1], [-3.0, 1.65, 38.83], [-4.94, 3.33, 36.95], [-5.42, 0.82, 35.06], [-3.01, 1.66, 33.74], [-8.81, -5.06, 48.58], [-0.58, 2.49, 47.27], [-1.06, -0.02, 45.39], [-8.81, -5.06, 43.5], [-9.3, 4.16, 42.23], [-1.07, -0.03, 40.1], [-8.81, -5.06, 38.83], [-0.58, 2.49, 36.94], [-1.08, -0.03, 35.05], [-8.82, -5.07, 33.77], [-5.91, -1.7, 48.58], [-7.85, -0.02, 47.27], [-8.33, -2.54, 45.39], [-5.91, -1.71, 43.5], [-6.39, 7.52, 42.23], [-8.33, -2.55, 40.1], [-5.91, -1.7, 38.83], [-7.85, -0.03, 36.94], [-8.33, -2.53, 35.04], [-5.89, -1.69, 33.75], [-1.55, 9.2, 48.58], [-3.49, -0.86, 47.27], [-3.97, 8.36, 45.39], [-1.55, 9.2, 43.5], [-2.03, 6.68, 42.23], [-3.97, 8.36, 40.1], [-1.55, 9.2, 38.83], [-3.49, -0.87, 36.95], [-3.97, 8.35, 35.05], [-1.56, 9.19, 33.73], [-7.36, 2.49, 48.58], [-9.3, 4.17, 47.27], [-9.78, 1.65, 45.39], [-7.36, 2.49, 43.5], [-7.84, -0.03, 42.23], [-9.78, 1.65, 40.1], [-7.36, 2.49, 38.83], [-9.3, 4.17, 36.94], [-9.78, 1.66, 35.06], [-7.36, 2.48, 33.74], [-4.46, 5.84, 48.58], [-6.39, 7.52, 47.27], [-6.87, 5.01, 45.39], [-4.45, 5.84, 43.5], [-4.94, 3.33, 42.23], [-6.88, 5.0, 40.1], [-4.46, 5.84, 38.83], [-6.39, 7.52, 36.94], [-6.87, 5.0, 35.05], [-4.45, 5.82, 33.74]], "relaxed_positions_A": [[-6.78, -1.96, 7.42], [-6.78, 0.0, 9.14], [-6.78, -1.96, 10.85], [-6.78, 0.0, 13.87], [-8.47, -0.98, 15.59], [-8.47, -2.93, 17.3], [-8.47, -0.98, 20.35], [-6.78, -1.96, 22.06], [-8.47, -0.98, 23.77], [-6.77, -1.94, 26.8], [-6.78, 0.0, 28.53], [-6.79, -1.96, 30.21], [-3.39, 9.78, 7.42], [-3.39, 0.0, 9.14], [-3.39, 9.78, 10.85], [-3.39, 0.0, 13.87], [-5.08, -0.98, 15.59], [-5.08, 8.8, 17.3], [-5.08, -0.98, 20.35], [-3.39, -1.96, 22.06], [-5.08, -0.98, 23.77], [-3.38, 9.79, 26.82], [-3.39, 0.0, 28.54], [-3.4, 9.78, 30.25], [-5.08, 0.98, 7.42], [-5.08, 2.93, 9.14], [-5.08, 0.98, 10.85], [-5.08, 2.93, 13.87], [-6.78, 1.96, 15.59], [-6.78, 0.0, 17.3], [-6.78, 1.96, 20.35], [-5.08, 0.98, 22.06], [-6.78, 1.96, 23.77], [-5.08, 0.98, 26.82], [-5.08, 2.94, 28.54], [-5.09, 0.98, 30.26], [-6.78, 3.91, 7.42], [-6.78, 5.87, 9.14], [-6.78, 3.91, 10.85], [-6.78, 5.87, 13.87], [-8.47, 4.89, 15.59], [-8.47, 2.93, 17.3], [-8.47, 4.89, 20.35], [-6.78, 3.91, 22.06], [-8.47, 4.89, 23.77], [-6.77, 3.9, 26.81], [-6.77, 5.87, 28.5], [-6.77, 3.93, 30.24], [-1.69, 0.98, 7.42], [-1.7, 2.93, 9.14], [-1.69, 0.98, 10.85], [-1.69, 2.93, 13.87], [-3.39, 1.96, 15.59], [-3.39, 0.0, 17.3], [-3.39, 1.96, 20.35], [-1.69, 0.98, 22.06], [-3.39, 1.96, 23.77], [-1.7, 0.98, 26.81], [-1.7, 2.93, 28.52], [-1.68, 0.97, 30.24], [-3.39, 3.91, 7.42], [-3.39, 5.87, 9.14], [-3.39, 3.91, 10.85], [-3.39, 5.87, 13.87], [-5.08, 4.89, 15.59], [-5.08, 2.93, 17.3], [-5.08, 4.89, 20.35], [-3.39, 3.91, 22.06], [-5.08, 4.89, 23.77], [-3.39, 3.92, 26.82], [-3.39, 5.87, 28.53], [-3.38, 3.91, 30.25], [-5.08, 6.85, 7.42], [-5.08, -2.93, 9.14], [-5.08, 6.85, 10.85], [-5.08, 8.8, 13.87], [-6.78, 7.83, 15.59], [-6.78, 5.87, 17.3], [-6.78, 7.83, 20.35], [-5.08, 6.85, 22.06], [-6.78, 7.83, 23.77], [-5.07, 6.85, 26.8], [-5.08, -2.93, 28.52], [-5.09, 6.86, 30.22], [-8.47, 6.85, 7.42], [-8.47, -2.93, 9.14], [-8.47, 6.85, 10.85], [-8.47, -2.93, 13.87], [0.0, 1.96, 15.59], [-10.17, 5.87, 17.3], [0.0, 1.96, 20.35], [-8.47, -4.89, 22.06], [-10.17, -3.91, 23.77], [-8.47, 6.84, 26.79], [-8.47, -2.93, 28.49], [-8.46, -4.88, 30.19], [-10.17, -1.96, 7.42], [-0.0, 5.87, 9.14], [-10.17, -1.96, 10.85], [0.0, 5.87, 13.87], [-1.69, 4.89, 15.59], [-1.69, 2.93, 17.3], [-1.69, 4.89, 20.35], [0.0, 3.91, 22.06], [-1.69, 4.89, 23.77], [-0.01, 3.92, 26.8], [-0.0, 5.87, 28.53], [-10.16, -1.97, 30.22], [-1.69, 6.85, 7.42], [-1.7, 8.8, 9.14], [-1.69, 6.85, 10.85], [-1.69, 8.8, 13.87], [-3.39, 7.83, 15.59], [-3.39, 5.87, 17.3], [-3.39, 7.83, 20.35], [-1.69, 6.85, 22.06], [-3.39, 7.83, 23.77], [-1.69, 6.85, 26.82], [-1.69, 8.81, 28.54], [-1.69, 6.85, 30.26], [-8.47, 0.98, 7.42], [-8.47, 2.93, 9.14], [-8.47, 0.98, 10.85], [-8.47, 2.93, 13.87], [0.0, 7.83, 15.59], [-10.17, 0.0, 17.3], [0.0, 7.83, 20.35], [-8.47, 0.98, 22.06], [-10.17, 1.96, 23.77], [-8.47, 0.98, 26.82], [-8.47, 2.94, 28.53], [-8.47, 0.97, 30.25], [-10.17, 3.91, 7.42], [-0.0, 0.0, 9.14], [-10.17, 3.91, 10.85], [0.0, 11.74, 13.87], [-1.69, 10.76, 15.59], [-1.69, 8.8, 17.3], [-1.69, 10.76, 20.35], [0.0, 9.78, 22.06], [-1.69, 10.76, 23.77], [-10.17, 3.9, 26.82], [-10.16, 5.87, 28.51], [-10.15, 3.92, 30.25], [-0.1, 5.0, 48.61], [-2.04, 6.68, 47.29], [-2.52, 4.17, 45.42], [-0.1, 5.0, 43.53], [-0.59, 2.48, 42.25], [-2.52, 4.16, 40.13], [-0.1, 5.0, 38.86], [-2.03, 6.68, 36.96], [-2.51, 4.17, 35.06], [-0.1, 5.03, 33.72], [-3.01, 1.65, 48.61], [-4.94, 3.33, 47.29], [-5.42, 0.81, 45.42], [-3.01, 1.65, 43.53], [-3.49, -0.87, 42.25], [-5.43, 0.81, 40.13], [-3.01, 1.65, 38.86], [-4.94, 3.33, 36.96], [-5.42, 0.82, 35.06], [-3.01, 1.66, 33.71], [-8.82, -5.06, 48.61], [-0.59, 2.49, 47.29], [-1.07, -0.03, 45.42], [-8.81, -5.06, 43.53], [-9.3, 4.16, 42.25], [-1.07, -0.03, 40.13], [-8.82, -5.06, 38.86], [-0.58, 2.49, 36.95], [-1.08, -0.03, 35.05], [-8.82, -5.06, 33.74], [-5.91, -1.71, 48.61], [-7.85, -0.03, 47.29], [-8.33, -2.54, 45.42], [-5.91, -1.71, 43.53], [-6.39, 7.52, 42.25], [-8.33, -2.55, 40.13], [-5.91, -1.71, 38.86], [-7.85, -0.03, 36.96], [-8.33, -2.53, 35.04], [-5.89, -1.7, 33.72], [-1.55, 9.19, 48.61], [-3.49, -0.87, 47.29], [-3.97, 8.36, 45.42], [-1.55, 9.19, 43.53], [-2.04, 6.68, 42.25], [-3.97, 8.35, 40.13], [-1.55, 9.19, 38.86], [-3.49, -0.87, 36.96], [-3.97, 8.35, 35.05], [-1.55, 9.19, 33.71], [-7.36, 2.49, 48.61], [-9.3, 4.16, 47.29], [-9.78, 1.65, 45.42], [-7.36, 2.48, 43.53], [-7.85, -0.03, 42.25], [-9.78, 1.64, 40.13], [-7.36, 2.49, 38.86], [-9.3, 4.17, 36.96], [-9.78, 1.66, 35.06], [-7.36, 2.48, 33.71], [-4.46, 5.84, 48.61], [-6.4, 7.52, 47.29], [-6.88, 5.0, 45.42], [-4.46, 5.84, 43.53], [-4.94, 3.32, 42.25], [-6.88, 5.0, 40.13], [-4.46, 5.84, 38.86], [-6.39, 7.52, 36.95], [-6.87, 5.0, 35.05], [-4.44, 5.83, 33.72]], "largest_force_eV_per_A": 0.041}, "notes_on_the_results": {"warnings": ["SrSn₂As₂ has few states at its Fermi level, which its faces, strain or doping can therefore move, and it's calculated without spin–orbit coupling. On this k-mesh its slab shows a gap of 0.12 eV, within which that level is unsure, and the standard errors allow half of it."]}, "run_times": ["structure search with the learned potential PET-MAD and D3 (214 atoms): 198 s on 16 vCPUs (AMD EPYC).", "r²SCAN+rVV10 potentials and edges of a bulk crystal in our DFT code (3 atoms): 5 s on 16 vCPUs (AMD EPYC).", "HSE06 band edges of a bulk crystal in our DFT code (3 atoms): 15 s on 16 vCPUs (Intel Xeon).", "r²SCAN+rVV10 relaxation of a slab in our DFT code, 3 runs (70 to 214 atoms): 72 to 478 s each on 16 vCPUs (AMD EPYC, Intel Xeon).", "r²SCAN+rVV10 single point of a slab in our DFT code (214 atoms): 530 s on 60 vCPUs (Intel Xeon).", "r²SCAN+rVV10 single point of a slab in our DFT code, 2 runs (70 to 144 atoms): 149 to 311 s each on 16 vCPUs (Intel Xeon)."]}